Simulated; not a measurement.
{"material": "Fd-3m TiW(100) [bcc (100)] on Fm-3m MgO(100)", "family": "metals on semiconductors and insulators", "design": {"substrate": "MgO", "film": "TiW", "fit": 1}, "method": "One abrupt interface between two stoichiometric slabs in vacuum, at 0 K, with the film strained to the substrate. Indices are on the axes of each space group's standard setting. Each crystal was relaxed beforehand in r²SCAN+rVV10 in VASP. The learned potential PET-MAD ranked its faces and endings, and with D3 chose the arrangement, and but for magnetic metals and some other magnets set the film's thinning and inner displacements and each slab's far face, which DFT holds as they are. r²SCAN+rVV10 in our DFT code (PAW, 480 eV, dipole correction) relaxed up to 6 Å on each side of the interface, and the same atoms of each slab alone, for up to three pairs of endings. The values are those of the pair with the highest work of separation less the cost of its two cuts, which is the potential's less what the bare slabs gain in DFT. Band edges are those of the unstrained bulk crystals in HSE06, plus any spin–orbit shift from r²SCAN in VASP, lined up by the atoms' potentials in each slab's middle, and followed to the interface along any field there.", "check_against_measurements": {"summary": "The barriers were compared with published measurements on 249 pairs, whatever face was measured and with a pair's two barriers related by its measured gap, and were 0.45 eV off for electrons and 0.53 for holes (root mean square), with the largest misses on wide gaps. Their differences between two substrates under one metal beat predicting none, though for electrons only narrowly without the gaps of over 5 eV, but those between two metals on one substrate didn't: they were 0.44 eV off against 0.38, though 70% of those measured at 0.2 eV or more had the right sign. The works were compared with those of 62 pairs, mostly from liquid drops on ceramics or glass and then raised by 28% (the median by which the solid metals' calculated surface energies exceed their liquids' measured surface tensions), and were 0.76 J/m² too high on average, most of all on nitrides, SiC and diamond, and their differences were worse than predicting none (1.04 against 0.54 J/m²). The dipole is unchecked. Where two metals' barriers were calculated to differ by 0.65 eV or more, the measured difference was typically a third of that, so a ranking of metals is the calculation's, and may not hold in real contacts. The 25 electron barriers that were calculated at 0.6 eV or less, with 1.5 eV or more for holes, were 0.5 eV too low on average. About a fifth of the library was added after this comparison: most of its magnets, ordered alloys and semimetals, every crystal of over 24 atoms, and those with Pr, Nd or a noble gas. Eleven electron barriers with those metals, seven of them Cr's, were then 0.77 eV off, or 0.43 without Cr on BN, which was 2.2 eV too low. Three more were stopped unfinished.", "properties": {"electron barrier": {"bar": "missed, with an error in a change of substrate of 0.63 eV, against a bar of 0.40 and 1.31 for predicting no change", "least_change_taken_as_resolved": "0.65 eV"}, "hole barrier": {"bar": "missed, with an error in a change of substrate of 0.80 eV, against a bar of 0.40 and 1.71 for predicting no change", "least_change_taken_as_resolved": "0.8 eV"}}, "failed": {"a barrier's change between two metals on one substrate": "an error of 0.44 eV, against a bar of 0.40 and 0.38 for predicting no change", "work of separation": "an error in a change of 1.04 J/m², against a bar of 0.45 and 0.54 for predicting no change"}}, "known_limit": "Against measurements of liquid metals on crystals with a gap, this method's works of separation did worse than predicting no change. They are those of ideal, clean faces, and can be many times the measured ones, above all on diamond, SiC and nitrides. Our DFT code often warns that a k-mesh, which is shifted off Γ, lacks the crystal's symmetry. For 107 bulk crystals with that warning, the HSE06 gaps were within 0.1 eV of VASP's. Its effect on the slabs is untested.", "warnings": ["TiW is a small ordered cell, which stands for a crystal whose mixed atoms are usually disordered.", "Nothing tests how far the two crystals would react in time, or whether this interface could be grown. Other faces, endings or oxygen contents can give very different values."], "caution": "Some of these results are doubtful; see the notes after them.", "substrate": {"formula": "MgO", "space_group": "Fm-3m", "lattice_lengths_A": [4.185, 4.185, 4.185], "face": "(100)", "cells_in_the_ending": 1, "outer_planes_before_relaxing": "MgO, MgO at 2.1 Å", "on_the_relaxed_bare_face": "each element's outermost atom lies at a depth of 0.0 Å for O and 0.0 Å for Mg", "hse06_gap_eV": 6.69, "r2scan_rvv10_gap_without_spin_orbit_coupling_eV": 5.78, "spin_orbit_coupling_included": false, "bare_ionisation_energy_eV": 6.3, "bare_electron_affinity_eV": -0.39}, "film": {"formula": "TiW", "space_group": "Fd-3m", "lattice_lengths_A": [6.341, 6.341, 6.341], "face": "(100)", "cells_in_the_ending": 1, "outer_planes_before_relaxing": "TiW, TiW at 1.6 Å", "on_the_relaxed_bare_face": "each element's outermost atom lies at a depth of 0.0 Å for Ti and 0.2 Å for W", "note": "The lattice lengths are the unstrained crystal's, and the bare levels the strained film's.", "bare_work_function_eV": 3.91}, "fit": "4 cells of TiW(100) on 9 of MgO(100), with [01-1] along [011], in 78.8 Å² and 226 atoms; the film is strained by −1.0% and −1.0% in the plane and +1.4% along its normal", "values": {"electron_barrier_eV": 1.94, "hole_barrier_eV": 4.75, "work_of_separation_J_per_m2": 1.03, "shortest_distance_across_A": 2.1, "interface_dipole_eV": 2.36}, "standard_errors": {}, "definitions": {"electron_barrier_eV": "The substrate's conduction edge less the Fermi level.", "hole_barrier_eV": "The Fermi level less the substrate's valence edge.", "work_of_separation_J_per_m2": "The energy to part the interface into two relaxed slabs, with the film still strained.", "shortest_distance_across_A": "The shortest distance between an atom of the substrate and one of the film.", "interface_dipole_eV": "How far joining raises the film's levels against the substrate's, from where a common vacuum level puts them."}, "search": ["the learned potential PET-MAD, with D3's dispersion, relaxed 32 placings, and has a work of separation of 1.17 J/m² for this one", "MgO ends, before relaxing and in one cell of its face, in MgO, MgO at 2.1 Å", "TiW ends, before relaxing and in one cell of its face, in TiW, TiW at 1.6 Å", "TiW's indices are on its ordered cell's axes, and its (100) is the (100) face of its parent bcc"], "other_endings": [], "bonding": "shortest distance across 2.10 Å (Ti–O, the film's atom first); contacts within 1.17 times their covalent radii and 0.7 Å of both atoms' shortest: Ti–O 5.1 per nm² at 2.10–2.13 Å, W–O 1.3 per nm² at 2.43 Å, W–Mg 6.3 per nm² at 2.86–3.11 Å", "structure": {"cell_A": [[8.877, 0.0, 0.0], [0.0, 8.877, 0.0], [0.0, 0.0, 44.8]], "symbols": "Mg O Mg O Mg O Mg O Mg O Mg O Mg O Mg O Mg O Mg O Mg O Mg O Mg O Mg O Mg O Mg O Mg O Mg O Mg O Mg O Mg O Mg O Mg O Mg O Mg O Mg O Mg O Mg O Mg O Mg O Mg O Mg O Mg O Mg O Mg O Mg O Mg O Mg O Mg O Mg O Mg O Mg O Mg O Mg O Mg O Mg O Mg O Mg O Mg O Mg O Mg O Mg O Mg O Mg O Mg O Mg O Mg O Mg O Mg O Mg O Mg O Mg O Mg O Mg O Mg O Mg O Mg O Mg O Mg O Mg O Mg O Mg O Mg O Mg O Mg O Mg O Mg O Mg O Mg O Mg O Mg O Ti W Ti W Ti W Ti W Ti W Ti W Ti W Ti W Ti W Ti W Ti W Ti W Ti W Ti W Ti W Ti W Ti W Ti W Ti W Ti W Ti W Ti W Ti W Ti W Ti W Ti W Ti W Ti W Ti W Ti W Ti W Ti W", "substrate_atoms": 162, "positions_from_the_learned_potential_A": [[8.87, 8.88, 7.16], [1.48, 1.48, 7.14], [1.48, 1.48, 9.25], [8.87, 8.88, 9.26], [2.96, 2.96, 11.34], [1.48, 1.48, 11.36], [1.48, 1.48, 13.44], [0.0, 2.96, 13.44], [0.0, 0.0, 15.53], [1.48, 1.48, 15.53], [1.48, 1.48, 17.62], [2.96, 0.0, 17.62], [8.87, 0.0, 19.71], [1.48, 1.49, 19.71], [1.48, 1.48, 21.78], [0.0, 8.88, 21.78], [0.06, 8.83, 23.89], [1.48, 1.47, 23.78], [8.87, 2.96, 7.16], [1.48, 4.44, 7.14], [1.48, 4.44, 9.25], [8.87, 2.96, 9.26], [2.96, 5.92, 11.34], [1.48, 4.44, 11.36], [1.48, 4.44, 13.44], [0.0, 5.92, 13.44], [0.0, 2.96, 15.53], [1.48, 4.44, 15.53], [1.48, 4.44, 17.62], [2.96, 2.96, 17.62], [8.87, 2.96, 19.72], [1.48, 4.43, 19.71], [1.48, 4.43, 21.78], [8.84, 2.96, 21.81], [0.07, 2.96, 23.93], [1.48, 4.45, 23.78], [8.87, 5.92, 7.16], [1.48, 7.4, 7.14], [1.48, 7.4, 9.25], [8.87, 5.92, 9.26], [2.96, 8.88, 11.34], [1.48, 7.4, 11.36], [1.48, 7.4, 13.44], [0.0, 8.88, 13.44], [0.0, 5.92, 15.53], [1.48, 7.4, 15.53], [1.48, 7.4, 17.62], [2.96, 5.92, 17.62], [8.87, 5.91, 19.71], [1.48, 7.4, 19.7], [1.48, 7.4, 21.76], [0.0, 5.92, 21.78], [0.06, 5.97, 23.89], [1.48, 7.4, 23.9], [2.96, 8.88, 7.16], [4.44, 1.48, 7.14], [4.44, 1.48, 9.25], [2.96, 8.88, 9.26], [5.92, 2.96, 11.34], [4.44, 1.48, 11.36], [4.44, 1.48, 13.44], [2.96, 2.96, 13.44], [2.96, 0.0, 15.53], [4.44, 1.48, 15.53], [4.44, 1.48, 17.62], [5.92, 8.88, 17.62], [2.97, 0.0, 19.71], [4.45, 1.49, 19.72], [4.44, 1.48, 21.84], [2.96, 8.87, 21.78], [2.91, 8.84, 23.89], [4.37, 1.4, 24.07], [2.96, 2.96, 7.16], [4.44, 4.44, 7.14], [4.44, 4.44, 9.25], [2.96, 2.96, 9.26], [5.92, 5.92, 11.34], [4.44, 4.44, 11.36], [4.44, 4.44, 13.44], [2.96, 5.92, 13.44], [2.96, 2.96, 15.53], [4.44, 4.44, 15.53], [4.44, 4.44, 17.62], [5.92, 2.96, 17.62], [2.97, 2.96, 19.72], [4.45, 4.43, 19.72], [4.44, 4.44, 21.84], [3.0, 2.96, 21.82], [2.9, 2.96, 23.96], [4.36, 4.51, 24.07], [2.96, 5.92, 7.16], [4.44, 7.4, 7.14], [4.44, 7.4, 9.25], [2.96, 5.92, 9.26], [5.92, 8.88, 11.34], [4.44, 7.4, 11.36], [4.44, 7.4, 13.44], [2.96, 8.88, 13.44], [2.96, 5.92, 15.53], [4.44, 7.4, 15.53], [4.44, 7.4, 17.62], [5.92, 5.92, 17.62], [2.97, 5.91, 19.71], [4.45, 7.4, 19.71], [4.44, 7.4, 21.8], [2.96, 5.92, 21.78], [2.91, 5.96, 23.89], [4.43, 7.4, 23.81], [5.92, 8.88, 7.16], [7.4, 1.48, 7.14], [7.4, 1.48, 9.25], [5.92, 8.88, 9.26], [8.88, 2.96, 11.34], [7.4, 1.48, 11.36], [7.4, 1.48, 13.44], [5.92, 2.96, 13.44], [5.92, 0.0, 15.53], [7.4, 1.48, 15.53], [7.4, 1.48, 17.62], [8.88, 0.0, 17.62], [5.92, 0.01, 19.72], [7.39, 1.49, 19.72], [7.4, 1.48, 21.84], [5.92, 0.03, 21.82], [5.92, 8.82, 23.95], [7.48, 1.4, 24.05], [5.92, 2.96, 7.16], [7.4, 4.44, 7.14], [7.4, 4.44, 9.25], [5.92, 2.96, 9.26], [8.88, 5.92, 11.34], [7.4, 4.44, 11.36], [7.4, 4.44, 13.44], [5.92, 5.92, 13.44], [5.92, 2.96, 15.53], [7.4, 4.44, 15.53], [7.4, 4.44, 17.62], [8.88, 2.96, 17.62], [5.92, 2.96, 19.73], [7.39, 4.43, 19.72], [7.4, 4.44, 21.84], [5.92, 2.96, 21.95], [5.92, 2.95, 24.16], [7.48, 4.52, 24.05], [5.92, 5.92, 7.16], [7.4, 7.4, 7.14], [7.4, 7.4, 9.25], [5.92, 5.92, 9.26], [8.88, 8.88, 11.34], [7.4, 7.4, 11.36], [7.4, 7.4, 13.44], [5.92, 8.88, 13.44], [5.92, 5.92, 15.53], [7.4, 7.4, 15.53], [7.4, 7.4, 17.62], [8.88, 5.92, 17.62], [5.92, 5.91, 19.72], [7.39, 7.4, 19.71], [7.4, 7.4, 21.79], [5.92, 5.88, 21.82], [5.93, 5.98, 23.95], [7.42, 7.4, 23.8], [8.15, 2.96, 37.66], [1.51, 5.17, 37.4], [1.5, 2.95, 36.05], [8.16, 5.18, 36.03], [1.5, 5.18, 34.45], [8.16, 2.96, 34.41], [8.16, 5.18, 32.82], [1.5, 2.96, 32.82], [8.18, 2.96, 31.25], [1.5, 5.2, 31.21], [1.52, 2.96, 29.61], [8.2, 5.22, 29.65], [1.49, 5.2, 27.75], [8.23, 2.96, 28.21], [7.73, 4.7, 26.16], [1.42, 2.95, 26.65], [3.71, 2.96, 37.66], [5.95, 5.17, 37.4], [5.94, 2.95, 36.05], [3.72, 5.18, 36.03], [5.94, 5.18, 34.45], [3.72, 2.96, 34.41], [3.72, 5.18, 32.82], [5.94, 2.96, 32.82], [3.69, 2.95, 31.24], [5.94, 5.2, 31.24], [5.93, 2.95, 29.77], [3.68, 5.2, 29.63], [5.95, 5.28, 28.16], [3.63, 2.95, 28.13], [4.16, 4.8, 26.2], [5.95, 2.96, 27.01], [8.15, 7.4, 37.66], [1.51, 0.73, 37.4], [1.5, 7.39, 36.05], [8.16, 0.74, 36.03], [1.5, 0.74, 34.45], [8.16, 7.4, 34.41], [8.16, 0.74, 32.82], [1.5, 7.4, 32.82], [8.18, 7.39, 31.21], [1.5, 0.71, 31.21], [1.5, 7.39, 29.45], [8.19, 0.7, 29.64], [1.48, 0.71, 27.76], [8.18, 7.39, 27.85], [7.74, 1.21, 26.16], [1.5, 7.4, 26.43], [3.71, 7.4, 37.66], [5.95, 0.73, 37.4], [5.94, 7.39, 36.05], [3.72, 0.74, 36.03], [5.94, 0.74, 34.45], [3.72, 7.4, 34.41], [3.72, 0.74, 32.82], [5.94, 7.4, 32.82], [3.7, 7.39, 31.21], [5.94, 0.71, 31.24], [5.94, 7.39, 29.59], [3.68, 0.71, 29.62], [5.95, 0.63, 28.15], [3.7, 7.4, 27.86], [4.15, 1.1, 26.21], [5.92, 7.39, 26.61]], "relaxed_positions_A": [[8.87, 8.88, 7.16], [1.48, 1.48, 7.14], [1.48, 1.48, 9.25], [8.87, 8.88, 9.26], [2.96, 2.96, 11.34], [1.48, 1.48, 11.36], [1.48, 1.48, 13.44], [0.0, 2.96, 13.44], [0.0, 0.0, 15.53], [1.48, 1.48, 15.53], [1.48, 1.48, 17.62], [2.96, 0.0, 17.62], [8.87, 0.0, 19.72], [1.48, 1.49, 19.72], [1.48, 1.48, 21.8], [0.0, 8.87, 21.81], [0.05, 8.83, 23.93], [1.49, 1.48, 23.81], [8.87, 2.96, 7.16], [1.48, 4.44, 7.14], [1.48, 4.44, 9.25], [8.87, 2.96, 9.26], [2.96, 5.92, 11.34], [1.48, 4.44, 11.36], [1.48, 4.44, 13.44], [0.0, 5.92, 13.44], [0.0, 2.96, 15.53], [1.48, 4.44, 15.53], [1.48, 4.44, 17.62], [2.96, 2.96, 17.62], [8.87, 2.96, 19.73], [1.48, 4.43, 19.72], [1.48, 4.44, 21.8], [8.84, 2.96, 21.82], [0.07, 2.96, 23.92], [1.49, 4.44, 23.81], [8.87, 5.92, 7.16], [1.48, 7.4, 7.14], [1.48, 7.4, 9.25], [8.87, 5.92, 9.26], [2.96, 8.88, 11.34], [1.48, 7.4, 11.36], [1.48, 7.4, 13.44], [0.0, 8.88, 13.44], [0.0, 5.92, 15.53], [1.48, 7.4, 15.53], [1.48, 7.4, 17.62], [2.96, 5.92, 17.62], [8.87, 5.91, 19.72], [1.48, 7.4, 19.71], [1.48, 7.4, 21.78], [0.0, 5.92, 21.81], [0.05, 5.96, 23.93], [1.48, 7.4, 23.96], [2.96, 8.88, 7.16], [4.44, 1.48, 7.14], [4.44, 1.48, 9.25], [2.96, 8.88, 9.26], [5.92, 2.96, 11.34], [4.44, 1.48, 11.36], [4.44, 1.48, 13.44], [2.96, 2.96, 13.44], [2.96, 0.0, 15.53], [4.44, 1.48, 15.53], [4.44, 1.48, 17.62], [5.92, 8.88, 17.62], [2.96, 0.0, 19.72], [4.45, 1.49, 19.73], [4.43, 1.48, 21.85], [2.96, 8.87, 21.8], [2.91, 8.84, 23.91], [4.37, 1.41, 24.1], [2.96, 2.96, 7.16], [4.44, 4.44, 7.14], [4.44, 4.44, 9.25], [2.96, 2.96, 9.26], [5.92, 5.92, 11.34], [4.44, 4.44, 11.36], [4.44, 4.44, 13.44], [2.96, 5.92, 13.44], [2.96, 2.96, 15.53], [4.44, 4.44, 15.53], [4.44, 4.44, 17.62], [5.92, 2.96, 17.62], [2.97, 2.96, 19.73], [4.45, 4.43, 19.73], [4.43, 4.44, 21.85], [3.0, 2.96, 21.83], [2.89, 2.96, 23.97], [4.37, 4.51, 24.1], [2.96, 5.92, 7.16], [4.44, 7.4, 7.14], [4.44, 7.4, 9.25], [2.96, 5.92, 9.26], [5.92, 8.88, 11.34], [4.44, 7.4, 11.36], [4.44, 7.4, 13.44], [2.96, 8.88, 13.44], [2.96, 5.92, 15.53], [4.44, 7.4, 15.53], [4.44, 7.4, 17.62], [5.92, 5.92, 17.62], [2.96, 5.91, 19.72], [4.45, 7.4, 19.72], [4.44, 7.4, 21.81], [2.96, 5.92, 21.8], [2.91, 5.96, 23.91], [4.43, 7.4, 23.82], [5.92, 8.88, 7.16], [7.4, 1.48, 7.14], [7.4, 1.48, 9.25], [5.92, 8.88, 9.26], [8.88, 2.96, 11.34], [7.4, 1.48, 11.36], [7.4, 1.48, 13.44], [5.92, 2.96, 13.44], [5.92, 0.0, 15.53], [7.4, 1.48, 15.53], [7.4, 1.48, 17.62], [8.88, 0.0, 17.62], [5.92, 0.01, 19.73], [7.39, 1.49, 19.73], [7.4, 1.48, 21.85], [5.92, 0.03, 21.83], [5.92, 8.81, 23.93], [7.46, 1.41, 24.06], [5.92, 2.96, 7.16], [7.4, 4.44, 7.14], [7.4, 4.44, 9.25], [5.92, 2.96, 9.26], [8.88, 5.92, 11.34], [7.4, 4.44, 11.36], [7.4, 4.44, 13.44], [5.92, 5.92, 13.44], [5.92, 2.96, 15.53], [7.4, 4.44, 15.53], [7.4, 4.44, 17.62], [8.88, 2.96, 17.62], [5.92, 2.96, 19.73], [7.39, 4.43, 19.73], [7.4, 4.44, 21.85], [5.91, 2.96, 21.97], [5.91, 2.96, 24.17], [7.46, 4.5, 24.06], [5.92, 5.92, 7.16], [7.4, 7.4, 7.14], [7.4, 7.4, 9.25], [5.92, 5.92, 9.26], [8.88, 8.88, 11.34], [7.4, 7.4, 11.36], [7.4, 7.4, 13.44], [5.92, 8.88, 13.44], [5.92, 5.92, 15.53], [7.4, 7.4, 15.53], [7.4, 7.4, 17.62], [8.88, 5.92, 17.62], [5.92, 5.91, 19.73], [7.39, 7.4, 19.72], [7.4, 7.4, 21.81], [5.92, 5.88, 21.83], [5.92, 5.98, 23.93], [7.4, 7.4, 23.84], [8.15, 2.96, 37.66], [1.51, 5.17, 37.4], [1.5, 2.95, 36.05], [8.16, 5.17, 36.03], [1.5, 5.17, 34.45], [8.16, 2.96, 34.41], [8.16, 5.18, 32.82], [1.5, 2.96, 32.82], [8.18, 2.96, 31.25], [1.51, 5.2, 31.22], [1.52, 2.96, 29.59], [8.2, 5.21, 29.65], [1.47, 5.21, 27.69], [8.22, 2.96, 28.25], [7.7, 4.66, 26.14], [1.32, 2.96, 26.66], [3.71, 2.96, 37.66], [5.95, 5.17, 37.4], [5.94, 2.95, 36.05], [3.72, 5.17, 36.03], [5.94, 5.17, 34.45], [3.72, 2.96, 34.41], [3.72, 5.18, 32.82], [5.94, 2.96, 32.82], [3.69, 2.96, 31.25], [5.94, 5.2, 31.28], [5.92, 2.96, 29.81], [3.68, 5.2, 29.61], [5.97, 5.32, 28.16], [3.61, 2.96, 28.14], [4.19, 4.85, 26.2], [5.89, 2.96, 27.03], [8.15, 7.4, 37.66], [1.51, 0.73, 37.4], [1.5, 7.39, 36.05], [8.16, 0.74, 36.03], [1.5, 0.74, 34.45], [8.16, 7.39, 34.41], [8.16, 0.74, 32.82], [1.5, 7.4, 32.82], [8.19, 7.4, 31.19], [1.51, 0.72, 31.22], [1.51, 7.4, 29.43], [8.2, 0.7, 29.65], [1.47, 0.71, 27.69], [8.22, 7.4, 27.86], [7.7, 1.26, 26.14], [1.53, 7.4, 26.39], [3.71, 7.4, 37.66], [5.95, 0.73, 37.4], [5.94, 7.39, 36.05], [3.72, 0.74, 36.03], [5.94, 0.74, 34.45], [3.72, 7.39, 34.41], [3.72, 0.74, 32.82], [5.94, 7.4, 32.82], [3.69, 7.4, 31.19], [5.94, 0.72, 31.28], [5.93, 7.4, 29.6], [3.68, 0.72, 29.61], [5.97, 0.6, 28.16], [3.7, 7.4, 27.86], [4.19, 1.07, 26.2], [5.96, 7.4, 26.58]], "largest_force_eV_per_A": 0.058}, "notes_on_the_results": {"warnings": ["The slab of MgO carries a field, by which its levels are put 0.16 eV lower at the interface than in its middle. The values are less sure for that."]}, "run_times": ["structure search with the learned potential PET-MAD and D3 (226 atoms): 212 s on 16 vCPUs (Intel Xeon).", "r²SCAN+rVV10 potentials and edges of a bulk crystal in our DFT code (2 atoms): 6 s on 16 vCPUs (Intel Xeon).", "HSE06 band edges of a bulk crystal in our DFT code (2 atoms): 4 s on 16 vCPUs (AMD EPYC).", "r²SCAN+rVV10 relaxation of a slab in our DFT code, 3 runs (64 to 226 atoms): 68 to 1,500 s each on 16 vCPUs (AMD EPYC, Intel Xeon).", "r²SCAN+rVV10 single point of a slab in our DFT code (226 atoms): 289 s on 60 vCPUs (AMD EPYC).", "r²SCAN+rVV10 single point of a slab in our DFT code, 2 runs (64 to 162 atoms): 90 to 176 s each on 16 vCPUs (AMD EPYC, Intel Xeon).", "r²SCAN+rVV10 single point of a slab in our DFT code, with no result as it stopped with an error, 2 runs: 1,038 to 1,494 s each on 16 vCPUs (Intel Xeon)."]}